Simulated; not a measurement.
{"film": "amorphous InGaZnO₄ (cooled at 270 K/ps)", "defect": "one H in an oxygen vacancy", "series": "Single H atoms in oxygen vacancies in amorphous InGaZnO₄ (cooled at 270 K/ps), from site to site", "method": "Plane-wave PAW DFT in our DFT code, at the one k-point (¼, ¼, ¼) and at the film's own fixed lattice. r²SCAN found the structures, with the middle of a smooth cutoff at 330 eV in the searches and then at 540 eV. HSE06, DD-PBE0 and HISS are single points at those structures, at 510 eV. DD-PBE0 has 1/ε∞ = 0.279 of exact exchange, by the film's calculated ε∞, and HISS is a double range-separated hybrid. An even number of electrons was relaxed without spin, and then tested for a lower magnetic state in r²SCAN, but in the hybrids only at saddles with a narrow gap. \"HSE06, relaxed\" is no single point, but has each structure converged again in HSE06. At each charge DFT relaxed starting structures about the site, and for a full shell that stayed there a learned potential proposed more. The lowest form at the site was taken, which needn't be the lowest in the cell. Where hops were searched, it then settled, step by step, into any lower minimum that it reaches with its electrons kept, either over less than 0.2 eV or, if that minimum is no hop away, by a way no higher than its lowest hop. Values are for the settled form unless they say otherwise. Only forms with the H on metal were searched, and a hydroxyl beside trapped electrons may lie lower. Further electrons count as the defect's if a metal within 4.2 Å of the H has a good share of them, so their trap may be a new bond beside it. Some starts at −1 moved metals or an O by 1 to 3 Å to make room for one, and how fast such a form arises is unknown. The learned potential followed up only the first round of those starts, and only where that gave a new or lower form. A hop moves an O or H by over 1.5 Å to another site, or changes what an H is bonded to. It keeps any trapped electrons at every minimum and saddle on its way, and in r²SCAN has a barrier back of at least 0.15 eV. Its barrier is r²SCAN's highest saddle over the start, with no zero-point energy or correction for images. Where it has several, those within 0.1 eV of that one were tested too, and some lower ones, as where its prefactor is large. Its rate adds the waiting time over any of them that lengthens the wait by a quarter or more in some method. An untested one may still be the slowest. A rate is along that one way, and counts no time in any minimum but the start. A hop's end may fall further. A single hop may be undone, so these aren't the activation energies of diffusion. Climbing-image nudged elastic bands (NEBs) ran towards the likeliest neighbouring minima. A saddle was sought at each hump, and any that converged was relaxed down both sides, until saddles, or NEBs with no hump, joined the two ends, or a few rounds had run. The lowest hops found are given, with each sort of end in turn. Rates are from harmonic transition-state theory with quantum modes and no thermal expansion, times Skodje and Truhlar's tunnelling factor for a parabolic barrier. A prefactor is one saddle's rate divided by exp(−barrier/kT), so it includes the zero-point energy, which the barrier leaves out. Every method's rate has r²SCAN's prefactor, in which any other mode within 15 cm⁻¹ of zero counts as 15. The modes are the whole cell's, at the lower cutoff. Structures and charges are r²SCAN's. In, Ga and Zn count as bonded to O within 2.65, 2.35 and 2.5 Å, and to H within 2.45, 2.2 and 2.25. A bond to O is broken or made if it passes that by 0.15 Å on both sides. Coordinates are in Å from the O, the vacant site, the H or the middle of two H.", "film's_making": "The film is modelled by 8 cubic, periodic and stoichiometric cells of 168 atoms, with no surface and no hydrogen of their own. A learned potential cooled each from a melt, at 270 K/ps from 1,900 to 700 K, at no pressure. r²SCAN relaxed the cells to zero pressure, though a cube keeps a shear stress of about 1 GPa, and aged them: it put a vacancy (neutral, and +2) or a proton at each O, or a hydride beside each metal atom, relaxed, undid that and relaxed again, and kept any form that was over 0.04 eV lower with no O–O or metal–metal bond. A wider search can still find lower ones. A sputtered or ALD film isn't made so, and its structure may differ.", "known_errors": "At 34 sites r²SCAN's search was repeated with twice the effort and another seed. Of their 50 lowest barriers, 37 stayed within 0.05 eV. The rest moved by a median of 24%, and three several-fold, mostly as the defect began in another form. At the full cutoff and with opposite finite differences, 12 hops' r²SCAN prefactors moved by 0.08 of a decade (root mean square; 20%), but the harmonic approximation itself wasn't tested. Converged again in cells eight times as large, in r²SCAN at the lower cutoff, 61 barriers moved by 0.10 eV (root mean square; 12% of their mean), and most where the defect rearranges the film widely. Nine more had saddles whose filled level lay over r²SCAN's conduction edge or within 0.3 eV of it, and at least four of those ionised. Even with their electrons kept at the defect, the nine fell by 25% on average (17% in HSE06 at those structures), and two by over 75%. At the same structures, 31 r²SCAN barriers differed in VASP by 0.05 eV (root mean square; 6%). Against the RPA at the same structures, 36 barriers of defects with H were on average 12% lower in r²SCAN, and 7 to 8% in HSE06 and DD-PBE0, while HISS's scattered by 12%. For 24 of bare vacancies, the root mean square difference was 5% in HSE06 and DD-PBE0, 10% in r²SCAN and 14% in HISS.", "lab_check": "We found no measured barrier or rate that is known to be this defect's, so these values are unchecked. Models of films' anneals and transistors' drift that were built on like calculations have missed their tests against measurements.", "cell": {"atoms": "In24 Ga24 Zn24 O96", "side_Å": 12.91, "film's_density_g/cm³": 5.75}, "site": "cell 6, site 118 (In2Ga), an O that was chosen at random, apart from its cell's others", "charges": [{"charge": "+1", "start": {"vacant_O_site_in_the_perfect_film,_which_isn't_the_chosen_one": {"its_metals_(and_how_many_O_each_has)": "Zn at 1.93 Å (4 O), Zn at 1.94 Å (3 O), Zn at 1.98 Å (4 O), In at 2.34 Å (6 O)", "Bader_charge_e": -1.27, "electron's_potential_energy_over_the_mean_at_O_eV": 0.12}, "hydrogen_is": "H on metal", "hydrogen": [{"nearest_O_Å": 2.576, "its_metals": "Ga at 1.53 Å (3 O)", "Bader_charge_e": -0.36}]}, "search": "101 relaxations at neighbouring places, 46 NEBs and 55 saddles", "ionising": "It can give electrons to the conduction band, as it becomes a hydroxyl. In r²SCAN the lowest such way found has its top 1.16 eV over the start. That is only an upper bound, and has no rate, since the band lies well over its true edge at this k-point.", "hops": [{"hop": "H moves among the metals", "saddles_on_the_way": 1, "H_moves_Å": [2.41], "film's_change": {"furthest_move": "O by 0.78 Å", "move_over_0.5_Å": "2 O and 1 Zn", "bonds_broken": "1 Ga–O and 1 Zn–O", "bonds_made": "1 Ga–O"}, "saddle": {"its_unstable_mode_moves_most": "H", "hydrogen": [{"nearest_O_Å": 2.459, "its_metals": "Ga at 1.79 Å (4 O), Zn at 2.06 Å (3 O)", "Bader_charge_e": -0.45}], "atoms_within_3.5_Å_of_the_moving_H_xyz": "H 0.00 0.00 0.00; Ga 0.86 -1.29 -0.89; Zn -0.18 1.89 0.79; O 1.75 0.16 -1.72; O 0.70 -2.18 1.05; In 1.22 -0.50 2.27; O -2.58 -0.01 0.49; O 0.25 2.76 -0.90; In 0.33 1.35 -2.60; O -0.90 -0.81 2.71; O 1.26 1.68 2.15; O 0.11 -1.73 -2.60; O -1.82 1.03 -2.68; O 3.09 -0.16 1.45; O 2.45 -2.33 -0.81; Zn -3.17 0.72 -1.27", "imaginary_wavenumber_cm⁻¹": 152}, "end": {"hydrogen_is": "H on metal", "hydrogen": [{"nearest_O_Å": 2.552, "its_metals": "Zn at 1.66 Å (3 O), In at 1.95 Å (5 O)", "Bader_charge_e": -0.42}]}, "end_over_the_start_eV": {"r²SCAN": 0.55, "HSE06": 0.57, "DD-PBE0": 0.59, "HISS": 0.67, "HSE06, relaxed": 0.57}, "barrier_eV": {"r²SCAN": 0.91, "HSE06": 0.93, "DD-PBE0": 0.97, "HISS": 1.13, "HSE06, relaxed": 0.94}, "barrier's_range_across_methods": {"eV": 0.23, "percent_of_their_mean": 23}, "repeats": [{"method": "r²SCAN in VASP 6.6.1, with its usual PAW potentials (In_d, Ga_d, Zn, O and H), at 600 eV and at the same k-point and structures. Where a filled level lies within 0.5 eV of the conduction edge, the lower of a singlet and a triplet is taken. A charged cell's PBEsol start warns of BRMIX, as it begins from neutral atoms.", "barrier_eV": 0.88}], "zero-point_change_eV": -0.1, "rates": {"100 °C": {"prefactor_THz": 170.0, "log10_of_the_rate_per_second": {"r²SCAN": 2.0, "HSE06": 1.6, "DD-PBE0": 1.1, "HISS": -1.1, "HSE06, relaxed": 1.6}, "range_in_decades": 3.0, "H's_rate_over_D's": 1.6}, "250 °C": {"prefactor_THz": 91.0, "log10_of_the_rate_per_second": {"r²SCAN": 5.2, "HSE06": 5.0, "DD-PBE0": 4.6, "HISS": 3.1, "HSE06, relaxed": 4.9}, "range_in_decades": 2.2, "H's_rate_over_D's": 1.4}, "400 °C": {"prefactor_THz": 68.0, "log10_of_the_rate_per_second": {"r²SCAN": 7.0, "HSE06": 6.9, "DD-PBE0": 6.6, "HISS": 5.4, "HSE06, relaxed": 6.8}, "range_in_decades": 1.7, "H's_rate_over_D's": 1.3}}}, {"hop": "from H on metal to a hydroxyl", "saddles_on_the_way": 1, "H_moves_Å": [1.64], "film's_change": {"furthest_move": "Zn by 1.11 Å", "move_over_0.5_Å": "4 Zn, 5 O and 1 In", "bonds_broken": "4 In–O and 4 Zn–O", "bonds_made": "2 In–O and 4 Zn–O"}, "saddle": {"its_unstable_mode_moves_most": "H", "hydrogen": [{"nearest_O_Å": 1.362, "next_O_Å": 2.81, "between_those_O_Å": 2.63, "nearest_O's_metals": "Ga at 1.85 Å (4 O), Zn at 1.99 Å (4 O), Ga at 2.20 Å (5 O)", "its_metals": "Ga at 1.90 Å (3 O)", "Bader_charge_e": 0.16}], "atoms_within_3.5_Å_of_the_moving_H_xyz": "H 0.00 0.00 0.00; O -1.22 0.41 0.45; Ga 1.56 -0.69 -0.85; Ga -2.08 -1.23 0.42; Zn -2.17 1.27 -1.06; O 0.01 0.35 2.78; O -0.79 1.65 -2.42; O -1.93 -2.03 -1.30; O -1.19 -2.60 1.21; O 1.77 -1.78 1.82; Ga -1.53 1.36 2.42; In 2.13 0.17 2.35; O 2.60 0.72 -1.70; O 1.46 -1.48 -2.67; In 1.28 2.20 -2.29", "imaginary_wavenumber_cm⁻¹": 1345}, "end": {"hydrogen_is": "a hydroxyl", "hydrogen": [{"nearest_O_Å": 0.99, "next_O_Å": 2.48, "between_those_O_Å": 2.65, "nearest_O's_metals": "Ga at 1.88 Å (4 O), Zn at 2.03 Å (4 O), Ga at 2.32 Å (5 O)", "Bader_charge_e": 0.56}], "trapped_electrons": {"of_the_highest_filled_level": "Ga with 3 O has 31% (and gains 0.93 e)"}}, "end_over_the_start_eV": {"r²SCAN": 0.77, "HSE06": 0.72, "DD-PBE0": 0.76, "HISS": 0.95, "HSE06, relaxed": 0.71}, "barrier_eV": {"r²SCAN": 1.26, "HSE06": 1.29, "DD-PBE0": 1.34, "HISS": 1.55}, "barrier's_range_across_methods": {"eV": 0.29, "percent_of_their_mean": 21}, "zero-point_change_eV": -0.09, "rates": {"100 °C": {"prefactor_THz": 4400.0, "log10_of_the_rate_per_second": {"r²SCAN": -1.4, "HSE06": -1.8, "DD-PBE0": -2.5, "HISS": -5.3}, "range_in_decades": 3.9, "H's_rate_over_D's": 5.1}, "250 °C": {"prefactor_THz": 1100.0, "log10_of_the_rate_per_second": {"r²SCAN": 2.9, "HSE06": 2.6, "DD-PBE0": 2.1, "HISS": 0.1}, "range_in_decades": 2.8, "H's_rate_over_D's": 2.6}, "400 °C": {"prefactor_THz": 630.0, "log10_of_the_rate_per_second": {"r²SCAN": 5.3, "HSE06": 5.1, "DD-PBE0": 4.7, "HISS": 3.2}, "range_in_decades": 2.2, "H's_rate_over_D's": 2.0}}, "notes": ["At the saddle, relaxing in HSE06 led to another structure, with a move of 0.9 Å, so that has no value."]}], "notes": ["1 of the lowest hops didn't hold at the full cutoff."]}], "note_on_the_runs": "A run of rough relaxations has up to four, with the time of all and the steps of the longest.", "run_times": ["rough r²SCAN relaxations of a search, in our DFT code, 35 runs (168 atoms): 322 to 756 s each on 8 vCPUs (AMD EPYC, Intel Xeon).", "rough r²SCAN bands, with their saddles and descents, in our DFT code, 46 runs (168 atoms): 133 to 2,813 s each on 8 vCPUs (AMD EPYC, Intel Xeon).", "r²SCAN saddle search and single point, in our DFT code, 4 runs (168 atoms): 229 to 293 s each on 8 vCPUs (AMD EPYC).", "single points in HSE06, DD-PBE0, HISS, with the search for lower states, in our DFT code, 5 runs (168 atoms): 39 to 124 s each on one H200.", "HSE06 saddle search and single point, in our DFT code (168 atoms): 36 s on one H100.", "r²SCAN relaxation and single point, in our DFT code, 3 runs (168 atoms): 191 to 1,264 s each on 8 vCPUs (AMD EPYC).", "HSE06 relaxation and single point, in our DFT code, 3 runs (168 atoms): 24 to 75 s each on one H200.", "the whole cell's rough r²SCAN force constants, by finite differences, in our DFT code, 4 runs (168 atoms): 163 to 204 s each on one H200.", "single points in HSE06, DD-PBE0, HISS, with the search for lower states, in our DFT code (168 atoms): 116 s on one H100.", "HSE06 saddle search and single point, in our DFT code, 2 runs (168 atoms): 30 to 74 s each on one H200."]}